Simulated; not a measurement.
{"material": "amorphous As₁₄Si₁₄Te₇₂", "family": "chalcogenide glasses", "design": {"Ge": 0, "As": 14, "Sb": 0, "Si": 14, "Ga": 0, "chalcogens": {"Te": 100}}, "nominal_atomic_percent": {"As": 14, "Si": 14, "Te": 72.0}, "method": "One small cell of this glass, which a learned potential quenched from the melt. r²SCAN-D3 in the DFT code relaxed the atoms without spin, in a cell whose volume the potential had set, and HSE06 was run on the result. A gap lies between a cell's highest filled and lowest empty levels at Γ. The gap without tail states leaves about four orbitals per hundred atoms out of each band. The formation energy is from the elements' crystals, with no correction. The quench is many orders of magnitude faster than any real melt's, and the glass has no hydrogen or pores, so a deposited film may be denser or lighter. This composition may crystallise or unmix when it is really melted. In tests r²SCAN-D3 lowered the potential's resting cells by 20 to 75 meV/atom, so the potential's structures are approximate.", "check_against_measurements": "None of these values has been checked against measurements.", "atoms_in_the_cell": {"As": 10, "Si": 11, "Te": 56}, "shows_crystalline_order": false, "formation_energy_ev_per_atom": 0.069, "r2scan_gap_ev": 0.538, "r2scan_gap_without_tail_states_ev": 1.058, "hse06_gap_ev": 0.881, "hse06_gap_without_tail_states_ev": 1.438, "relaxation": {"converged": true, "steps": 22, "energy_change_ev": -2.17, "largest_force_left_ev_per_angstrom": 0.046}, "structure_from_the_learned_potential": {"cubic_cell_side_angstrom": 13.924, "positions_angstrom": {"As": [[1.519, 3.876, 4.098], [2.291, 9.04, 12.143], [2.13, 7.819, 0.411], [9.913, 5.378, 7.906], [11.62, 0.164, 0.893], [11.415, 7.169, 2.159], [1.942, 6.718, 9.525], [3.234, 0.243, 10.245], [9.581, 10.977, 8.406], [1.645, 4.707, 8.161]], "Si": [[3.446, 5.27, 6.695], [4.477, 10.879, 0.914], [7.869, 13.003, 0.29], [10.416, 12.644, 11.432], [10.137, 12.548, 13.756], [2.035, 2.097, 1.258], [0.379, 12.052, 7.115], [11.417, 6.099, 9.638], [3.09, 12.371, 8.682], [4.166, 6.17, 10.192], [8.533, 4.605, 2.588]], "Te": [[0.563, 9.522, 1.69], [11.289, 0.969, 10.738], [10.436, 10.132, 0.465], [0.98, 1.291, 9.369], [0.745, 5.959, 11.747], [10.977, 6.872, 4.725], [7.081, 8.182, 4.484], [8.916, 6.78, 1.358], [4.754, 8.343, 11.364], [13.247, 10.27, 5.694], [3.167, 11.45, 12.764], [5.616, 10.51, 4.915], [7.52, 4.938, 4.913], [9.312, 1.631, 7.371], [4.576, 4.163, 11.672], [8.446, 8.594, 8.369], [1.112, 10.944, 9.286], [2.918, 7.066, 4.973], [13.026, 9.917, 13.294], [8.541, 12.247, 3.987], [2.723, 4.445, 1.815], [13.808, 13.37, 13.512], [0.726, 2.066, 13.036], [11.478, 10.672, 10.233], [5.291, 11.172, 8.851], [12.872, 4.211, 10.526], [4.281, 8.498, 1.733], [3.685, 9.235, 6.51], [6.659, 0.141, 12.286], [7.0, 10.646, 0.625], [3.792, 12.597, 2.625], [8.603, 3.606, 9.29], [8.082, 8.009, 11.041], [4.068, 0.682, 0.718], [11.73, 3.705, 6.929], [3.724, 3.147, 5.361], [6.22, 13.469, 7.353], [9.577, 9.292, 4.918], [5.511, 5.834, 8.045], [10.454, 6.799, 11.844], [2.569, 12.968, 6.273], [8.152, 12.354, 10.371], [6.908, 3.353, 1.097], [10.48, 1.945, 13.205], [10.633, 3.232, 2.961], [0.697, 1.471, 3.291], [10.844, 13.495, 5.083], [5.136, 1.541, 8.971], [13.682, 5.826, 6.613], [12.434, 4.805, 1.608], [12.686, 7.931, 8.448], [6.211, 5.583, 13.44], [7.733, 0.517, 2.379], [7.202, 2.184, 5.605], [12.74, 12.035, 3.592], [12.902, 0.184, 7.502]]}}, "structure_relaxed_by_dft": {"cubic_cell_side_angstrom": 13.924, "positions_angstrom": {"As": [[1.57, 3.73, 4.538], [2.282, 9.01, 12.18], [2.065, 7.723, 0.397], [9.886, 5.444, 7.66], [11.344, 0.232, 0.814], [11.286, 7.322, 2.2], [1.755, 6.847, 9.744], [3.482, 0.345, 9.988], [9.856, 11.092, 8.083], [1.422, 4.812, 8.431]], "Si": [[3.473, 4.902, 7.18], [4.447, 10.814, 0.907], [7.753, 13.019, 13.771], [10.458, 12.682, 11.186], [10.063, 12.579, 13.498], [1.95, 2.107, 1.53], [0.436, 12.043, 7.256], [11.173, 6.256, 9.472], [3.164, 12.24, 8.764], [3.87, 6.192, 10.618], [8.493, 4.55, 2.337]], "Te": [[0.456, 9.32, 1.811], [11.655, 0.92, 10.73], [10.351, 10.185, 0.361], [1.101, 1.261, 9.612], [0.334, 6.029, 11.855], [10.881, 6.878, 4.748], [7.073, 8.463, 3.798], [8.81, 6.841, 1.332], [4.773, 8.437, 11.43], [13.06, 10.355, 5.871], [2.842, 11.431, 12.951], [5.354, 10.151, 5.162], [7.308, 4.792, 4.599], [9.616, 1.761, 7.211], [3.759, 4.82, 12.731], [8.54, 8.777, 8.164], [1.061, 11.092, 9.517], [3.574, 6.61, 5.349], [13.059, 10.325, 13.535], [8.578, 12.543, 3.921], [2.88, 4.34, 2.327], [13.743, 13.572, 13.798], [0.54, 2.356, 13.403], [11.57, 10.73, 10.025], [5.348, 10.998, 9.075], [12.494, 4.388, 10.581], [4.248, 8.379, 1.636], [4.246, 8.662, 7.228], [6.702, 0.386, 11.971], [6.856, 10.644, 0.111], [3.897, 12.466, 2.748], [8.847, 3.555, 9.187], [8.207, 8.765, 10.906], [3.837, 0.528, 0.794], [11.853, 3.876, 6.722], [3.414, 2.633, 6.093], [6.156, 12.88, 7.113], [9.528, 9.261, 4.91], [5.328, 5.041, 8.907], [9.971, 6.709, 11.6], [2.739, 12.524, 6.305], [8.365, 12.579, 9.83], [7.247, 3.268, 0.516], [10.443, 1.951, 12.985], [10.708, 3.375, 2.809], [0.713, 1.399, 3.606], [10.989, 13.672, 4.574], [5.464, 1.318, 8.544], [13.841, 6.086, 6.646], [12.413, 5.087, 1.501], [12.708, 7.977, 8.452], [6.526, 5.346, 12.775], [7.527, 0.364, 2.059], [7.642, 2.133, 5.249], [12.989, 11.98, 3.64], [13.379, 0.466, 7.426]]}}, "run_times": ["a learned potential's quench at 0.5 K/ps in LAMMPS, 4 melts to a run, 4 runs (400 atoms): 5,758 to 5,850 s each on 4 vCPUs (AMD EPYC).", "a learned potential's quench of 6 small cells in LAMMPS (82 atoms): 227 s on 4 vCPUs (AMD EPYC).", "r²SCAN-D3 relaxation, 6 runs (76 to 82 atoms): 143 to 604 s each on 16 vCPUs (AMD EPYC, Intel Xeon).", "r²SCAN-D3 single point, 6 runs (76 to 82 atoms): 10 to 29 s each on 16 vCPUs (AMD EPYC, Intel Xeon).", "HSE06 single point, 5 runs (76 to 82 atoms): 48 to 113 s each on 16 vCPUs (Intel Xeon).", "HSE06 single point (81 atoms): 940 s on 16 vCPUs (Intel Xeon)."]}